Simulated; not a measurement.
{"formula": "LaPdSi2", "space_group": "Cmcm", "property": "orbital make-up of the electronic states", "method": {"name": "r²SCAN, with Löwdin's projections of the states", "program": "our DFT code", "known_error": "In our tests on 61 crystals, our DFT code and VASP agreed within 0.05 eV on a centre and 1 point on a share nine times in ten, but another choice of orbitals often changes a share by 10 to 60% of itself, and typically moves a centre by 0.1 eV, or by 0.3 for an early metal's d and 0.7 for a metal's p."}, "notes": ["Our DFT code projects the states on free atoms' orbitals, made orthogonal by Löwdin's method, and our own script averages over energy, so counts and shares are approximate.", "A shell's centre is the mean energy of the middle 80% of its filled states, over all its element's atoms, and its marks are the means around their 10% and 90% points. Its count includes its share of the bonds, so a formally empty shell has one too.", "Energies are from the Fermi level, and states are counted down to −12 eV, or −17 for La 5d and Si 3p. A shell may have gaps between its marks, so its centre is a mean and needn't be a level. Weight in a distant band can pull a mark far out, and the centre too.", "Densities of states are of both spins, and are converged to about 5%, except beside narrow peaks and in dips. Those at the Fermi level are averaged over about 0.1 eV, so beside a steep edge they take in its tail.", "The rest of the states lies in shells that aren't named, such as most elements' outer s, or in no orbital, as between the atoms. Most metals' empty p shells aren't projected on, so their neighbours' counts and shares take in part of that weight.", "The d shell of La is wide enough to take in part of the neighbours' states, so its weight in the filled states and at the Fermi level can be too high.", "The f shell of La is empty in the free atom, so its count is mixed in from other states, and its weight in the filled states and at the Fermi level depends much on the projection."], "values": {"filled_shells": {"La 5d": {"electrons_per_atom": 2.2, "centre_eV": -2.54, "lower_mark_eV": -7.9, "upper_mark_eV": -0.4}, "La 4f": {"electrons_per_atom": 0.2, "centre_eV": -1.84, "lower_mark_eV": -5.8, "upper_mark_eV": -0.2}, "Pd 4d": {"electrons_per_atom": 9.2, "centre_eV": -4.26, "lower_mark_eV": -5.9, "upper_mark_eV": -2.4}, "Si 3p": {"electrons_per_atom": 2.8, "centre_eV": -3.21, "lower_mark_eV": -7.1, "upper_mark_eV": -0.8}}, "states_at_the_fermi_level_per_eV_per_atom": 0.37, "mean_states_per_eV_per_atom_in_ranges_from_the_fermi_level": {"−1.5 to 0 eV": 0.52, "−0.3 to 0 eV": 0.41, "0 to 0.3 eV": 0.35, "0 to 1.5 eV": 0.34}, "shares_at_the_fermi_level_percent": {"Si 3p": 36, "La 5d": 32, "Pd 4d": 13, "La 4f": 6, "the rest": 13}, "states_at_the_fermi_level_per_eV_per_atom_of_its_element": {"La 5d": 0.48, "La 4f": 0.085, "Pd 4d": 0.2, "Si 3p": 0.27}}, "structure": {"cell": {"a": 4.345, "b": 17.102, "c": 4.242}, "sites": [["La", "4c", 0, 0.1056, 0.25], ["Pd", "4c", 0, 0.3199, 0.25], ["Si", "4c", 0, 0.464, 0.25], ["Si", "4c", 0, 0.7505, 0.25]], "relaxed_in": "r²SCAN", "starting_structure": "a guess, made by putting other elements into a known structure and scaling its cell"}, "ground_state": {"method": "r²SCAN", "program": "our DFT code", "energy_above_hull_meV_per_atom": 17, "magnetic_order": "none"}, "notes_on_the_results": {"notes": ["Within 1.5 eV of the Fermi level the density of states, per eV and atom and averaged over about 0.1 eV, is highest (0.62) at −1.25 eV. Within 1.5 eV of the Fermi level it is lowest (0.26) at +0.75 eV.", "The remaining notes are on the crystal's structure and ground state.", "The crystal's relaxation began in space group P2_1/m with 8 atoms in the primitive cell, and ended within 0.03 Å of the higher symmetry of space group Cmcm."]}, "run_times": {"this_property": ["Our DFT code, r²SCAN single point with density of states (8 atoms, 9×9×9 k-mesh, 16×16×16 k-mesh for the density of states): 43 s on 16 vCPUs (Intel Xeon)."]}}